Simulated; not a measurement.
{"formula": "Eu(BH4)2", "space_group": "Fdd2", "property": "magnetic ground state among collinear orders", "method": {"name": "r²SCAN", "program": "dft", "known_error": "On compounds whose moments are Eu's in our tests, it told rightly whether a magnet has a net moment or is an antiferromagnet in 40 of 65, gave a net moment to 25 of the 51 antiferromagnets, and gave moments to all 6 that have no magnetic order. Its competing phases and elements may have used any of our builds. Put on one zero, their energies agreed within 0.13 meV per atom in nine of ten, but about one magnetic run in fifty ended in another state."}, "notes": ["The moments are spins alone, and a site's is that within a sphere whose radius is about 0.4 of its atom's shortest bond.", "r²SCAN can make the volume of a compound of divalent Eu 5% too small.", "r²SCAN puts europium's filled 4f states too high, so the real gap may be much wider than r²SCAN's."], "caution": "Some of these results are doubtful; see the notes after them.", "values": {"magnetic_order": "ferromagnetic", "kind_of_order_is_decided_in_this_method": true, "net_moment_μB_per_formula_unit": 7.0, "magnetisation_T": 0.71, "site_moments_μB": {"Eu": 6.72}, "list_of_orders": [{"order": "parallel spins", "energy_meV_per_magnetic_atom": 0}, {"order": "spins opposed in 1/4 of the Eu–Eu pairs at 4.45 Å and half at 5.91 Å", "energy_meV_per_magnetic_atom": 1.8}, {"order": "spins opposed in half of the Eu–Eu pairs at 4.45 Å and none at 5.91 Å", "energy_meV_per_magnetic_atom": 2.8}, {"order": "spins opposed in half of the Eu–Eu pairs at 4.45 Å and half at 5.91 Å", "energy_meV_per_magnetic_atom": 3.1}, {"order": "spins opposed in all of the Eu–Eu pairs at 4.45 Å and none at 5.91 Å", "energy_meV_per_magnetic_atom": 5.4}]}, "structure": {"cell": {"a": 7.744, "b": 13.312, "c": 8.937}, "sites": [["Eu", "8a", 0, 0, 0], ["B", "16b", 0.0084, 0.2273, 0.9924], ["H", "16b", 0.0019, 0.2089, 0.5892], ["H", "16b", 0.0302, 0.267, 0.8711], ["H", "16b", 0.1164, 0.422, 0.2612], ["H", "16b", 0.1244, 0.0726, 0.247]], "relaxed_in": "r²SCAN", "starting_structure": "a guess, made by putting other elements into another crystal's structure, and relaxing or resizing it with learned potentials"}, "ground_state": {"method": "r²SCAN", "program": "dft", "energy_above_hull_meV_per_atom": 0}, "notes_on_the_results": {"notes": ["By their coarse meshes of k-points, the list's energies can be several meV off.", "This is the lowest state found from seven collinear starts. The list's distances and energies, per Eu, are from rougher runs with fewer k-points, on the structure relaxed from parallel spins. With the full k-points, and relaxed only where that promised a gain, the best other state lies 1.8 meV per Eu higher. The list leaves out further states, from +3.4 up."]}}